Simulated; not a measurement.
{"film": "amorphous Ga–Zn oxide (Ga:Zn = 1:1)", "defect": "one H in an oxygen vacancy", "series": "Single H atoms in oxygen vacancies in amorphous Ga–Zn oxide (Ga:Zn = 1:1), from site to site", "method": "Plane-wave PAW DFT in our DFT code, at the one k-point (¼, ¼, ¼) and at the film's own fixed lattice. r²SCAN found the structures, with the middle of a smooth cutoff at 330 eV in the searches and then at 540 eV. HSE06, DD-PBE0 and HISS are single points at those structures, at 510 eV. DD-PBE0 has 1/ε∞ = 0.306 of exact exchange, by the film's calculated ε∞, and HISS is a double range-separated hybrid. An even number of electrons was relaxed without spin, and then tested for a lower magnetic state in r²SCAN, but in the hybrids only at saddles with a narrow gap. \"HSE06, relaxed\" is no single point, but has each structure converged again in HSE06. At each charge DFT relaxed starting structures about the site, and for a full shell that stayed there a learned potential proposed more. The lowest form at the site was taken, which needn't be the lowest in the cell. Where hops were searched, it then settled, step by step, into any lower minimum that it reaches with its electrons kept, either over less than 0.2 eV or, if that minimum is no hop away, by a way no higher than its lowest hop. Values are for the settled form unless they say otherwise. Only forms with the H on metal were searched, and a hydroxyl beside trapped electrons may lie lower. Further electrons count as the defect's if a metal within 4.2 Å of the H has a good share of them, so their trap may be a new bond beside it. Some starts at −1 moved metals or an O by 1 to 3 Å to make room for one, and how fast such a form arises is unknown. The learned potential followed up only the first round of those starts, and only where that gave a new or lower form. A hop moves an O or H by over 1.5 Å to another site, or changes what an H is bonded to. It keeps any trapped electrons at every minimum and saddle on its way, and in r²SCAN has a barrier back of at least 0.15 eV. Its barrier is r²SCAN's highest saddle over the start, with no zero-point energy or correction for images. Where it has several, those within 0.1 eV of that one were tested too, and some lower ones, as where its prefactor is large. Its rate adds the waiting time over any of them that lengthens the wait by a quarter or more in some method. An untested one may still be the slowest. A rate is along that one way, and counts no time in any minimum but the start. A hop's end may fall further. A single hop may be undone, so these aren't the activation energies of diffusion. Climbing-image nudged elastic bands (NEBs) ran towards the likeliest neighbouring minima. A saddle was sought at each hump, and any that converged was relaxed down both sides, until saddles, or NEBs with no hump, joined the two ends, or a few rounds had run. The lowest hops found are given, with each sort of end in turn. Rates are from harmonic transition-state theory with quantum modes and no thermal expansion, times Skodje and Truhlar's tunnelling factor for a parabolic barrier. A prefactor is one saddle's rate divided by exp(−barrier/kT), so it includes the zero-point energy, which the barrier leaves out. Every method's rate has r²SCAN's prefactor, in which any other mode within 15 cm⁻¹ of zero counts as 15. The modes are the whole cell's, at the lower cutoff. Structures and charges are r²SCAN's. In, Ga and Zn count as bonded to O within 2.65, 2.35 and 2.5 Å, and to H within 2.45, 2.2 and 2.25. A bond to O is broken or made if it passes that by 0.15 Å on both sides. Coordinates are in Å from the O, the vacant site, the H or the middle of two H.", "film's_making": "The film is modelled by 8 cubic, periodic and stoichiometric cells of 162 atoms, with no surface and no hydrogen of their own. A learned potential cooled each from a melt, at 10 K/ps from 1,900 to 700 K, at no pressure. r²SCAN relaxed the cells to zero pressure, though a cube keeps a shear stress of about 1 GPa, and aged them: it put a vacancy (neutral, and +2) or a proton at each O, or a hydride beside each metal atom, relaxed, undid that and relaxed again, and kept any form that was over 0.04 eV lower with no O–O or metal–metal bond. A wider search can still find lower ones. A sputtered or ALD film isn't made so, and its structure may differ.", "known_errors": "At 34 sites r²SCAN's search was repeated with twice the effort and another seed. Of their 50 lowest barriers, 37 stayed within 0.05 eV. The rest moved by a median of 24%, and three several-fold, mostly as the defect began in another form. At the full cutoff and with opposite finite differences, 12 hops' r²SCAN prefactors moved by 0.08 of a decade (root mean square; 20%), but the harmonic approximation itself wasn't tested. Converged again in cells eight times as large, in r²SCAN at the lower cutoff, 61 barriers moved by 0.10 eV (root mean square; 12% of their mean), and most where the defect rearranges the film widely. Nine more had saddles whose filled level lay over r²SCAN's conduction edge or within 0.3 eV of it, and at least four of those ionised. Even with their electrons kept at the defect, the nine fell by 25% on average (17% in HSE06 at those structures), and two by over 75%. At the same structures, 31 r²SCAN barriers differed in VASP by 0.05 eV (root mean square; 6%). Against the RPA at the same structures, 36 barriers of defects with H were on average 12% lower in r²SCAN, and 7 to 8% in HSE06 and DD-PBE0, while HISS's scattered by 12%. For 24 of bare vacancies, the root mean square difference was 5% in HSE06 and DD-PBE0, 10% in r²SCAN and 14% in HISS.", "lab_check": "We found no measured barrier or rate that is known to be this defect's, so these values are unchecked. Models of films' anneals and transistors' drift that were built on like calculations have missed their tests against measurements.", "cell": {"atoms": "Ga36 Zn36 O90", "side_Å": 12.64, "film's_density_g/cm³": 5.17}, "site": "cell 4, site 72 (Ga2Zn), an O that was chosen at random, apart from its cell's others", "charges": [{"charge": "+1", "start": {"vacant_O_site_in_the_perfect_film": {"its_metals_(and_how_many_O_each_has)": "Ga at 1.85 Å (4 O), Ga at 1.89 Å (4 O), Zn at 1.97 Å (4 O)", "Bader_charge_e": -1.34, "electron's_potential_energy_over_the_mean_at_O_eV": -0.13}, "hydrogen_is": "H on metal", "hydrogen": [{"nearest_O_Å": 2.388, "its_metals": "Ga at 1.66 Å (3 O), Ga at 1.92 Å (4 O), Zn at 2.21 Å (4 O)", "Bader_charge_e": -0.48}]}, "search": "36 relaxations at neighbouring places, 23 NEBs and 31 saddles", "hops": [{"hop": "from H on metal to a hydroxyl", "saddles_on_the_way": 1, "H_moves_Å": [3.21], "film's_change": {"furthest_move": "O by 0.82 Å", "move_over_0.5_Å": "2 O and 1 Ga", "bonds_broken": "1 Ga–O"}, "saddle": {"its_unstable_mode_moves_most": "H", "hydrogen": [{"nearest_O_Å": 1.22, "next_O_Å": 2.94, "between_those_O_Å": 4.04, "nearest_O's_metals": "Ga at 1.90 Å (4 O), Zn at 2.00 Å (4 O), Ga at 2.02 Å (4 O)", "Bader_charge_e": 0.15}], "atoms_within_3.5_Å_of_the_moving_H_xyz": "H 0.00 0.00 0.00; O -0.31 0.68 -0.97; Ga 0.80 -0.59 1.65; Ga -1.85 0.77 0.34; Zn 0.92 2.23 -0.69; Ga -1.36 -0.13 -2.33; O 1.57 -2.19 1.18; O 2.17 0.63 2.03; O -2.83 -0.05 -1.10; O -2.76 0.14 1.79; O 0.67 3.08 1.01; Zn -1.65 -1.23 2.66; O 2.80 1.79 -0.68; O -2.23 2.56 0.05; O -0.28 -1.35 -3.19", "imaginary_wavenumber_cm⁻¹": 1246}, "end": {"hydrogen_is": "a hydroxyl", "hydrogen": [{"nearest_O_Å": 0.98, "next_O_Å": 1.91, "between_those_O_Å": 2.82, "nearest_O's_metals": "Ga at 1.87 Å (4 O), Zn at 1.98 Å (4 O)", "Bader_charge_e": 0.61}], "trapped_electrons": {"of_the_highest_filled_level": "Ga with 3 O has 21% (and gains 0.70 e), Ga with 3 O has 14% (and gains 0.51 e)", "closest_of_those_metals": "Ga–Ga at 2.56 Å, against 3.65 in the perfect film"}}, "end_over_the_start_eV": {"r²SCAN": 0.38, "HSE06": 0.35, "DD-PBE0": 0.39, "HISS": 0.44, "HSE06, relaxed": 0.34}, "barrier_eV": {"r²SCAN": 1.45, "HSE06": 1.5, "DD-PBE0": 1.58, "HISS": 1.75, "HSE06, relaxed": 1.51}, "barrier's_range_across_methods": {"eV": 0.31, "percent_of_their_mean": 20}, "zero-point_change_eV": -0.09, "rates": {"100 °C": {"prefactor_THz": 2400.0, "log10_of_the_rate_per_second": {"r²SCAN": -4.1, "HSE06": -4.9, "DD-PBE0": -6.0, "HISS": -8.3, "HSE06, relaxed": -5.0}, "range_in_decades": 4.1, "H's_rate_over_D's": 3.8}, "250 °C": {"prefactor_THz": 760.0, "log10_of_the_rate_per_second": {"r²SCAN": 1.0, "HSE06": 0.4, "DD-PBE0": -0.4, "HISS": -2.0, "HSE06, relaxed": 0.4}, "range_in_decades": 2.9, "H's_rate_over_D's": 2.2}, "400 °C": {"prefactor_THz": 490.0, "log10_of_the_rate_per_second": {"r²SCAN": 3.9, "HSE06": 3.5, "DD-PBE0": 2.8, "HISS": 1.6, "HSE06, relaxed": 3.4}, "range_in_decades": 2.3, "H's_rate_over_D's": 1.8}}}, {"hop": "from H on metal to a hydroxyl", "saddles_on_the_way": 1, "H_moves_Å": [2.46], "film's_change": {"furthest_move": "Zn by 1.41 Å", "move_over_0.5_Å": "4 Zn, 4 O and 2 Ga", "bonds_broken": "1 Ga–O and 4 Zn–O", "bonds_made": "2 Ga–O and 3 Zn–O"}, "saddle": {"its_unstable_mode_moves_most": "H", "hydrogen": [{"nearest_O_Å": 1.397, "next_O_Å": 2.52, "between_those_O_Å": 2.86, "nearest_O's_metals": "Ga at 1.89 Å (4 O), Zn at 1.98 Å (4 O), Zn at 2.03 Å (4 O)", "its_metals": "Zn at 1.76 Å (3 O), Ga at 1.95 Å (3 O)", "Bader_charge_e": 0.0}], "atoms_within_3.5_Å_of_the_moving_H_xyz": "H 0.00 0.00 0.00; O -0.13 -1.35 0.35; Zn -0.70 1.21 1.07; Ga 1.64 1.01 0.29; Zn 1.24 -1.78 -1.08; O 2.45 -0.41 -0.45; O 1.08 0.91 2.12; Ga -1.96 -1.82 0.20; Zn 0.46 -1.76 2.20; O -2.43 -0.90 -1.35; O -1.99 2.39 0.18; O 0.21 -1.63 -2.69; Ga -1.18 2.83 -1.39; O -1.74 1.07 2.74", "imaginary_wavenumber_cm⁻¹": 1253}, "end": {"hydrogen_is": "a hydroxyl", "hydrogen": [{"nearest_O_Å": 0.98, "next_O_Å": 1.93, "between_those_O_Å": 2.88, "nearest_O's_metals": "Ga at 1.98 Å (4 O), Zn at 2.00 Å (4 O), Zn at 2.10 Å (4 O)", "Bader_charge_e": 0.61}], "trapped_electrons": {"of_the_highest_filled_level": "Ga with 4 O has 17% (and gains 0.58 e), Ga with 3 O has 17% (and gains 0.62 e)", "closest_of_those_metals": "Ga–Ga at 2.52 Å, against 3.65 in the perfect film"}}, "end_over_the_start_eV": {"r²SCAN": 0.58, "HSE06": 0.6, "DD-PBE0": 0.64, "HISS": 0.63}, "barrier_eV": {"r²SCAN": 1.85, "HSE06": 1.94, "DD-PBE0": 2.03, "HISS": 2.21, "HSE06, relaxed": 1.94}, "barrier's_range_across_methods": {"eV": 0.36, "percent_of_their_mean": 18}, "zero-point_change_eV": -0.06, "rates": {"100 °C": {"prefactor_THz": 330.0, "log10_of_the_rate_per_second": {"r²SCAN": -10.4, "HSE06": -11.6, "DD-PBE0": -12.9, "HISS": -15.3, "HSE06, relaxed": -11.7}, "range_in_decades": 4.8, "H's_rate_over_D's": 3.4}, "250 °C": {"prefactor_THz": 120.0, "log10_of_the_rate_per_second": {"r²SCAN": -3.7, "HSE06": -4.6, "DD-PBE0": -5.5, "HISS": -7.2, "HSE06, relaxed": -4.6}, "range_in_decades": 3.4, "H's_rate_over_D's": 2.1}, "400 °C": {"prefactor_THz": 83.0, "log10_of_the_rate_per_second": {"r²SCAN": 0.1, "HSE06": -0.6, "DD-PBE0": -1.3, "HISS": -2.6, "HSE06, relaxed": -0.6}, "range_in_decades": 2.7, "H's_rate_over_D's": 1.8}}, "notes": ["At the end, relaxing in HSE06 led to another structure, with a move of 0.8 Å, so that has no value."]}, {"hop": "H moves among the metals", "saddles_on_the_way": 1, "H_moves_Å": [4.25], "film's_change": {"furthest_move": "Ga by 1.05 Å", "move_over_0.5_Å": "1 Ga"}, "saddle": {"its_unstable_mode_moves_most": "H", "hydrogen": [{"nearest_O_Å": 1.995, "its_metals": "Zn at 1.70 Å (3 O), Ga at 1.72 Å (3 O)", "Bader_charge_e": -0.4}], "atoms_within_3.5_Å_of_the_moving_H_xyz": "H 0.00 0.00 0.00; Zn 0.63 -0.96 -1.25; Ga 1.11 1.29 0.29; O -1.61 -0.73 0.93; O 1.83 0.60 -1.22; Zn -1.72 1.13 1.17; O 0.10 1.51 1.84; Zn -0.55 -1.54 2.27; O -0.62 -1.19 -2.67; Ga -3.14 -1.44 0.28; O 1.92 -2.45 -1.59", "imaginary_wavenumber_cm⁻¹": 425}, "end": {"hydrogen_is": "H on metal", "hydrogen": [{"nearest_O_Å": 2.49, "its_metals": "Ga at 1.58 Å (3 O), Zn at 1.97 Å (4 O)", "Bader_charge_e": -0.42}]}, "end_over_the_start_eV": {"r²SCAN": 0.0, "HSE06": -0.02, "DD-PBE0": -0.02, "HISS": -0.05, "HSE06, relaxed": -0.01}, "barrier_eV": {"r²SCAN": 2.63, "HSE06": 2.67, "DD-PBE0": 2.69, "HISS": 2.74, "HSE06, relaxed": 2.67}, "barrier's_range_across_methods": {"eV": 0.11, "percent_of_their_mean": 4}, "zero-point_change_eV": 0.02, "rates": {"100 °C": {"prefactor_THz": 5.7, "log10_of_the_rate_per_second": {"r²SCAN": -22.8, "HSE06": -23.3, "DD-PBE0": -23.6, "HISS": -24.3, "HSE06, relaxed": -23.4}, "range_in_decades": 1.5, "H's_rate_over_D's": 1.3}, "250 °C": {"prefactor_THz": 6.5, "log10_of_the_rate_per_second": {"r²SCAN": -12.5, "HSE06": -12.9, "DD-PBE0": -13.1, "HISS": -13.6, "HSE06, relaxed": -12.9}, "range_in_decades": 1.0, "H's_rate_over_D's": 1.3}, "400 °C": {"prefactor_THz": 7.0, "log10_of_the_rate_per_second": {"r²SCAN": -6.9, "HSE06": -7.2, "DD-PBE0": -7.3, "HISS": -7.7, "HSE06, relaxed": -7.2}, "range_in_decades": 0.8, "H's_rate_over_D's": 1.3}}}]}], "note_on_the_runs": "A run of rough relaxations has up to four, with the time of all and the steps of the longest.", "run_times": ["rough r²SCAN relaxations of a search, in our DFT code, 9 runs (162 atoms): 447 to 801 s each on 4 vCPUs (AMD EPYC, Intel Xeon).", "rough r²SCAN bands, with their saddles and descents, in our DFT code, 22 runs (162 atoms): 777 to 9,366 s each on 4 vCPUs (AMD EPYC, Intel Xeon).", "rough r²SCAN bands, with their saddles and descents, in our DFT code (162 atoms): 1,592 s on 8 vCPUs (Intel Xeon).", "r²SCAN saddle search and single point, in our DFT code, 3 runs (162 atoms): 181 to 192 s each on 8 vCPUs (AMD EPYC).", "single points in HSE06, DD-PBE0, HISS, with the search for lower states, in our DFT code, 5 runs (162 atoms): 48 to 73 s each on one H100.", "HSE06 saddle search and single point, in our DFT code, 3 runs (162 atoms): 26 to 33 s each on one H100.", "r²SCAN relaxation and single point, in our DFT code, 3 runs (162 atoms): 147 to 374 s each on 8 vCPUs (AMD EPYC, Intel Xeon).", "HSE06 relaxation and single point, in our DFT code (162 atoms): 387 s on 16 vCPUs (AMD EPYC).", "the whole cell's rough r²SCAN force constants, by finite differences, in our DFT code, 4 runs (162 atoms): 164 to 179 s each on one H100.", "HSE06 relaxation and single point, in our DFT code, 2 runs (162 atoms): 26 s each on one H100.", "single points in HSE06, DD-PBE0, HISS, with the search for lower states, in our DFT code (162 atoms): 856 s on 16 vCPUs (Intel Xeon)."]}